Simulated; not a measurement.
{"material": "Pnma NaMgF₃(010) on Fm-3m Mg₂Ge(111)", "family": "junctions of semiconductors and insulators", "design": {"substrate": "Mg2Ge", "film": "NaMgF3", "fit": 1}, "method": "One abrupt interface between two stoichiometric slabs in vacuum, at 0 K, with the film strained to the substrate. Indices are on the axes of each space group's standard setting. Each crystal was relaxed beforehand in r²SCAN+rVV10 in VASP. The learned potential PET-MAD ranked its faces and endings, and with D3 chose the arrangement, and but for magnetic metals and some other magnets set the film's thinning and inner displacements and each slab's far face, which DFT holds as they are. r²SCAN+rVV10 in our DFT code (PAW, 480 eV, dipole correction) relaxed up to 6 Å on each side of the interface, and the same atoms of each slab alone, for up to three pairs of endings. The values are those of the pair with the highest work of separation less the cost of its two cuts, which is the potential's less what the bare slabs gain in DFT. Band edges are those of the unstrained bulk crystals in HSE06, plus any spin–orbit shift from r²SCAN in VASP, lined up by the atoms' potentials in each slab's middle, and followed to the interface along any field there.", "check_against_measurements": {"summary": "The valence offsets were compared with published measurements on 103 pairs, whatever face was measured, and the conduction offsets on 40, many of them derived from measured gaps. They were 0.91 and 0.93 eV off (root mean square). Half of the valence offsets were within 0.38 eV, but 19 missed by over 1 eV, and the worst by 3.9 eV. Sorted afterwards, those with a face that is said to be made neutral by a partly filled plane, or with a warning of a field, did no better than predicting no change, and those with a gap of over 6 eV were about 1.2 eV off. The work and the dipole are unchecked. About a fifth of the library was added after this comparison: most of its magnets, ordered alloys and semimetals, every crystal of over 24 atoms, and those with Pr, Nd or a noble gas.", "properties": {"valence offset": {"bar": "missed, with a mean error in a change of 0.92 eV, against a bar of 0.35 and 1.76 for predicting no change", "least_change_taken_as_resolved": "0.95 eV"}, "conduction offset": {"bar": "missed, with a mean error in a change of 0.70 eV, against a bar of 0.35 and 1.42 for predicting no change", "least_change_taken_as_resolved": "0.95 eV"}}}, "known_limit": "Our DFT code often warns that a k-mesh, which is shifted off Γ, lacks the crystal's symmetry. For 107 bulk crystals with that warning, the HSE06 gaps were within 0.1 eV of VASP's. Its effect on the slabs is untested.", "warnings": ["Nothing tests how far the two crystals would react in time, or whether this interface could be grown. Other faces, endings or oxygen contents can give very different values."], "substrate": {"formula": "Mg2Ge", "space_group": "Fm-3m", "lattice_lengths_A": [6.343, 6.343, 6.343], "face": "(111)", "cells_in_the_ending": 1, "outer_planes_before_relaxing": "Mg, Ge at 0.9 Å, Mg at 1.8 Å", "on_the_relaxed_bare_face": "each element's outermost atom lies at a depth of 0.0 Å for Mg and 0.7 Å for Ge", "hse06_gap_eV": 0.42, "r2scan_rvv10_gap_without_spin_orbit_coupling_eV": 0.39, "spin_orbit_coupling_included": true, "bare_ionisation_energy_eV": 3.28, "bare_electron_affinity_eV": 2.86}, "film": {"formula": "NaMgF3", "space_group": "Pnma", "lattice_lengths_A": [5.442, 7.553, 5.269], "face": "(010)", "cells_in_the_ending": 1, "outer_planes_before_relaxing": "Na₂F₂, F₂ at 1.5 Å, Mg₂ at 1.9 Å, F₂ at 2.3 Å", "on_the_relaxed_bare_face": "each element's outermost atom lies at a depth of 0.0 Å for F, 0.2 Å for Na and 1.9 Å for Mg", "note": "The lattice lengths are the unstrained crystal's, and the bare levels the strained film's.", "hse06_gap_eV": 9.61, "r2scan_rvv10_gap_without_spin_orbit_coupling_eV": 8.16, "spin_orbit_coupling_included": false, "bare_ionisation_energy_eV": 9.26, "bare_electron_affinity_eV": -0.35}, "fit": "3 cells of NaMgF₃(010) on 5 of Mg₂Ge(111), with [101] along [1-21], in 87.1 Å² and 255 atoms; the film is strained by +3.2% and −1.9% in the plane and −0.3% along its normal", "values": {"valence_offset_eV": -7.64, "conduction_offset_eV": 1.55, "work_of_separation_J_per_m2": 0.81, "shortest_distance_across_A": 2.0, "interface_dipole_eV": -1.66, "alignment": "straddling (type I), with the lower conduction edge in Mg₂Ge and the higher valence edge in Mg₂Ge"}, "standard_errors": {}, "definitions": {"valence_offset_eV": "The film's valence edge less the substrate's.", "conduction_offset_eV": "The film's conduction edge less the substrate's.", "work_of_separation_J_per_m2": "The energy to part the interface into two relaxed slabs, with the film still strained.", "shortest_distance_across_A": "The shortest distance between an atom of the substrate and one of the film.", "interface_dipole_eV": "How far joining raises the film's levels against the substrate's, from where a common vacuum level puts them."}, "search": ["the learned potential PET-MAD, with D3's dispersion, relaxed 32 placings of 2 pairs of endings, and has a work of separation of 1.09 J/m² for this one", "Mg₂Ge ends, before relaxing and in one cell of its face, in Mg, Ge at 0.9 Å, Mg at 1.8 Å", "NaMgF₃ ends, before relaxing and in one cell of its face, in Na₂F₂, F₂ at 1.5 Å, Mg₂ at 1.9 Å, F₂ at 2.3 Å"], "other_endings": ["in the same DFT with NaMgF₃ ending in F₂, Mg₂ at 0.4 Å, F₂ at 0.8 Å, Na₂F₂ at 2.3 Å, which ranks 0.02 J/m² behind: valence offset −7.33 eV, conduction offset +1.86 eV, dipole −0.87 eV and work of separation 0.79 J/m², with a bare ionisation energy of 9.74 eV for NaMgF₃ and F–Mg nearest across (its joined cell's furthest atom, of F, moved 0.63 Å)"], "bonding": "shortest distance across 2.00 Å (F–Mg, the film's atom first); contacts within 1.17 times their covalent radii and 0.7 Å of both atoms' shortest: F–Mg 5.7 per nm² at 2.00–2.08 Å, Na–Ge 5.7 per nm² at 3.03–3.12 Å", "structure": {"cell_A": [[0.0, 7.768, 0.0], [-11.212, -3.884, 0.0], [0.0, 0.0, 57.6]], "symbols": "Mg Ge Mg Mg Ge Mg Mg Ge Mg Mg Ge Mg Mg Ge Mg Mg Ge Mg Mg Ge Mg Mg Ge Mg Mg Ge Mg Mg Ge Mg Mg Ge Mg Mg Ge Mg Mg Ge Mg Mg Ge Mg Mg Ge Mg Mg Ge Mg Mg Ge Mg Mg Ge Mg Mg Ge Mg Mg Ge Mg Mg Ge Mg Mg Ge Mg Mg Ge Mg Mg Ge Mg Mg Ge Mg Mg Ge Mg Mg Ge Mg Mg Ge Mg Mg Ge Mg Mg Ge Mg Mg Ge Mg Mg Ge Mg Mg Ge Mg Mg Ge Mg Mg Ge Mg F F Mg Mg F F Na Na F F F F Mg Mg F F Na Na F F F F Mg Mg F F Na Na F F F F Mg Mg F F Na Na F F F F Mg Mg F F Na Na F F F F Mg Mg F F Na Na F F F F Mg Mg F F Na Na F F F F Mg Mg F F Na Na F F F F Mg Mg F F Na Na F F F F Mg Mg F F Na Na F F F F Mg Mg F F Na Na F F F F Mg Mg F F Na Na F F F F Mg Mg F F Na Na F F F F Mg Mg F F Na Na F F F F Mg Mg F F Na Na F F", "substrate_atoms": 105, "positions_from_the_learned_potential_A": [[-8.97, 2.59, 7.2], [-8.97, -0.0, 7.91], [-6.73, 1.3, 8.9], [-8.97, -0.0, 10.7], [-6.73, 1.29, 11.64], [-8.97, 2.59, 12.54], [-6.73, 1.29, 14.37], [-8.97, 2.59, 15.29], [-8.97, 0.0, 16.2], [-8.97, 2.59, 18.04], [-8.97, 0.0, 18.95], [-6.73, 1.29, 19.87], [-8.97, 0.0, 21.7], [-6.73, 1.29, 22.61], [-8.97, 2.59, 23.53], [-6.73, 1.29, 25.36], [-8.96, 2.59, 26.24], [-8.98, 0.01, 27.2], [-8.98, 2.61, 28.96], [-9.06, 0.04, 29.92], [-6.94, 1.38, 30.85], [-4.49, 2.59, 7.2], [-4.49, -0.0, 7.91], [-2.24, 1.3, 8.9], [-4.48, -0.0, 10.7], [-2.24, 1.29, 11.64], [-4.48, 2.59, 12.54], [-2.24, 1.29, 14.37], [-4.48, 2.59, 15.29], [-4.48, 0.0, 16.2], [-4.48, 2.59, 18.04], [-4.48, 0.0, 18.95], [-2.24, 1.29, 19.87], [-4.48, 0.0, 21.7], [-2.24, 1.29, 22.61], [-4.48, 2.59, 23.53], [-2.24, 1.29, 25.36], [-4.49, 2.58, 26.27], [-4.49, 0.0, 27.25], [-4.49, 2.56, 29.06], [-4.47, 0.02, 30.08], [-2.03, 1.34, 30.82], [-6.73, -1.29, 7.2], [-6.73, 3.88, 7.91], [-4.48, 5.18, 8.9], [-6.73, 3.88, 10.7], [-4.48, 5.18, 11.64], [-6.73, -1.29, 12.54], [-4.48, 5.18, 14.37], [-6.73, -1.29, 15.29], [-6.73, 3.88, 16.2], [-6.73, -1.29, 18.04], [-6.73, 3.88, 18.95], [-4.48, 5.18, 19.87], [-6.73, 3.88, 21.7], [-4.48, 5.18, 22.61], [-6.73, -1.29, 23.53], [-4.48, 5.18, 25.36], [-6.73, -1.29, 26.28], [-6.71, 3.89, 27.23], [-6.71, -1.24, 29.04], [-6.71, 3.91, 29.96], [-4.44, 5.18, 30.75], [-0.0, 2.59, 7.2], [-0.0, -0.0, 7.91], [-8.97, -2.59, 8.9], [-11.21, 3.88, 10.7], [-8.97, -2.59, 11.64], [-0.0, 2.59, 12.54], [-8.97, -2.59, 14.37], [-11.21, -1.29, 15.29], [0.0, 0.0, 16.2], [-11.21, -1.29, 18.04], [0.0, 0.0, 18.95], [-8.97, -2.59, 19.87], [0.0, 0.0, 21.7], [-8.97, -2.59, 22.61], [-11.21, -1.29, 23.53], [-8.97, -2.59, 25.36], [-0.0, 2.59, 26.23], [-11.2, 3.88, 27.17], [-11.2, -1.28, 28.95], [-11.14, 3.89, 29.87], [-8.88, -2.52, 30.76], [-2.24, 6.47, 7.2], [-2.24, 3.88, 7.91], [-11.21, 1.3, 8.9], [-2.24, 3.88, 10.7], [-11.21, 1.29, 11.64], [-2.24, 6.47, 12.54], [-0.0, 5.18, 14.37], [-2.24, 6.47, 15.29], [-2.24, 3.88, 16.2], [-2.24, 6.47, 18.04], [-2.24, 3.88, 18.95], [-0.0, 5.18, 19.87], [-2.24, 3.88, 21.7], [0.0, 5.18, 22.61], [-2.24, 6.47, 23.53], [0.0, 5.18, 25.36], [-2.25, 6.48, 26.26], [-2.26, 3.88, 27.19], [-2.26, 6.52, 28.98], [-2.26, 3.86, 29.89], [-0.16, 5.24, 30.74], [-9.97, -2.59, 50.4], [-8.34, -0.42, 50.12], [-8.16, -2.32, 49.82], [-8.04, 1.48, 49.82], [-6.24, 5.6, 49.64], [-7.92, 3.46, 49.59], [-9.76, 3.51, 48.06], [-6.12, 3.67, 48.04], [-8.62, -2.16, 47.95], [-7.8, 1.09, 47.95], [-7.77, 3.45, 46.43], [-6.25, -2.03, 46.52], [-8.12, 1.51, 46.06], [-8.12, -2.38, 46.06], [-8.45, -0.43, 45.72], [-9.98, -2.72, 45.63], [-6.5, -0.56, 44.17], [-10.14, -0.66, 44.17], [-7.62, -2.6, 44.17], [-8.39, 2.0, 44.17], [-9.98, -2.74, 42.7], [-8.47, -0.42, 42.65], [-8.12, -2.37, 42.29], [-8.12, 1.52, 42.29], [-6.25, -2.0, 41.89], [-7.76, 3.45, 41.94], [-9.74, 3.59, 40.41], [-6.09, 3.68, 40.41], [-8.61, -2.14, 40.41], [-7.84, 1.04, 40.41], [-7.76, 3.45, 38.88], [-6.25, -2.0, 38.93], [-8.12, 1.52, 38.53], [-8.12, -2.37, 38.52], [-8.47, -0.42, 38.17], [-9.98, -2.74, 38.12], [-6.49, -0.57, 36.74], [-10.12, -0.65, 36.67], [-7.71, -2.56, 36.58], [-8.4, 1.92, 36.6], [-10.09, -2.83, 34.94], [-8.5, -0.46, 34.9], [-8.18, -2.43, 34.67], [-8.05, 1.51, 34.72], [-6.32, -2.02, 34.21], [-7.76, 3.43, 34.45], [-10.36, 3.61, 32.99], [-6.09, 3.58, 33.02], [-8.82, -2.37, 32.72], [-7.48, 1.21, 32.76], [-6.23, 1.29, 50.4], [-4.61, 3.47, 50.12], [-4.43, 1.57, 49.82], [-4.3, 5.36, 49.82], [-2.5, 1.71, 49.64], [-4.19, -0.43, 49.59], [-6.03, -0.37, 48.06], [-2.38, -0.22, 48.04], [-4.88, 1.72, 47.95], [-4.07, 4.97, 47.95], [-4.03, -0.44, 46.43], [-2.52, 1.85, 46.52], [-4.38, 5.4, 46.06], [-4.38, 1.5, 46.06], [-4.72, 3.45, 45.72], [-6.24, 1.16, 45.63], [-2.76, 3.32, 44.17], [-6.41, 3.23, 44.17], [-3.88, 1.28, 44.17], [-4.65, 5.88, 44.17], [-6.24, 1.15, 42.7], [-4.73, 3.46, 42.65], [-4.38, 1.51, 42.29], [-4.38, 5.4, 42.29], [-2.52, 1.89, 41.89], [-4.03, -0.43, 41.94], [-6.0, -0.29, 40.41], [-2.35, -0.2, 40.41], [-4.88, 1.75, 40.41], [-4.1, 4.92, 40.41], [-4.03, -0.43, 38.88], [-2.52, 1.88, 38.93], [-4.38, 5.4, 38.53], [-4.38, 1.51, 38.52], [-4.73, 3.46, 38.17], [-6.24, 1.15, 38.12], [-2.71, 3.29, 36.72], [-6.46, 3.27, 36.74], [-3.92, 1.25, 36.67], [-4.64, 5.87, 36.62], [-6.23, 1.06, 35.16], [-4.86, 3.53, 35.12], [-4.39, 1.57, 34.83], [-4.45, 5.41, 34.76], [-2.58, 2.16, 34.71], [-4.01, -0.42, 34.45], [-5.75, -0.22, 33.02], [-2.46, -0.82, 32.94], [-4.65, 1.89, 32.96], [-4.21, 5.12, 32.74], [-2.49, 5.18, 50.4], [-0.87, 7.35, 50.12], [-0.69, 5.45, 49.82], [-0.56, 1.48, 49.82], [-9.98, 1.71, 49.64], [-0.45, 3.46, 49.59], [-2.29, 3.51, 48.06], [-9.86, -0.22, 48.04], [-1.15, 5.61, 47.95], [-0.33, 1.09, 47.95], [-0.3, 3.45, 46.43], [-9.99, 1.85, 46.52], [-0.64, 1.51, 46.06], [-0.65, 5.38, 46.06], [-0.98, 7.34, 45.72], [-2.51, 5.04, 45.63], [-10.23, 3.32, 44.17], [-2.67, -0.66, 44.17], [-0.14, 5.16, 44.17], [-0.92, 2.0, 44.17], [-2.51, 5.03, 42.7], [-1.0, 7.35, 42.65], [-0.64, 5.4, 42.29], [-0.64, 1.52, 42.29], [-9.99, 1.89, 41.89], [-0.29, 3.45, 41.94], [-2.26, 3.59, 40.41], [-9.83, -0.2, 40.41], [-1.14, 5.63, 40.41], [-0.37, 1.04, 40.41], [-0.29, 3.45, 38.88], [-9.99, 1.88, 38.93], [-0.64, 1.52, 38.53], [-0.64, 5.4, 38.52], [-1.0, 7.35, 38.17], [-2.51, 5.03, 38.12], [-10.2, 3.33, 36.69], [-2.66, -0.63, 36.68], [-0.2, 5.17, 36.57], [-0.84, 1.93, 36.62], [-2.5, 5.04, 34.84], [-1.0, 7.28, 34.82], [-0.57, 5.29, 34.67], [-0.79, 1.53, 34.7], [-9.91, 1.79, 34.24], [-0.25, 3.38, 34.28], [-2.57, 3.49, 32.99], [-9.64, -0.23, 32.94], [-0.71, 5.5, 32.65], [-1.32, 1.2, 32.7]], "relaxed_positions_A": [[-8.97, 2.59, 7.2], [-8.97, -0.0, 7.91], [-6.73, 1.3, 8.9], [-8.97, -0.0, 10.7], [-6.73, 1.29, 11.64], [-8.97, 2.59, 12.54], [-6.73, 1.29, 14.37], [-8.97, 2.59, 15.29], [-8.97, 0.0, 16.2], [-8.97, 2.59, 18.04], [-8.97, 0.0, 18.95], [-6.73, 1.29, 19.87], [-8.97, 0.0, 21.7], [-6.73, 1.29, 22.61], [-8.97, 2.59, 23.53], [-6.73, 1.29, 25.36], [-8.95, 2.59, 26.26], [-8.98, 0.0, 27.19], [-8.98, 2.61, 28.98], [-9.06, 0.04, 29.95], [-6.94, 1.36, 30.85], [-4.49, 2.59, 7.2], [-4.49, -0.0, 7.91], [-2.24, 1.3, 8.9], [-4.48, -0.0, 10.7], [-2.24, 1.29, 11.64], [-4.48, 2.59, 12.54], [-2.24, 1.29, 14.37], [-4.48, 2.59, 15.29], [-4.48, 0.0, 16.2], [-4.48, 2.59, 18.04], [-4.48, 0.0, 18.95], [-2.24, 1.29, 19.87], [-4.48, 0.0, 21.7], [-2.24, 1.29, 22.61], [-4.48, 2.59, 23.53], [-2.24, 1.29, 25.36], [-4.49, 2.58, 26.29], [-4.48, -0.0, 27.24], [-4.49, 2.55, 29.08], [-4.46, 0.02, 30.12], [-2.02, 1.32, 30.82], [-6.73, -1.29, 7.2], [-6.73, 3.88, 7.91], [-4.48, 5.18, 8.9], [-6.73, 3.88, 10.7], [-4.48, 5.18, 11.64], [-6.73, -1.29, 12.54], [-4.48, 5.18, 14.37], [-6.73, -1.29, 15.29], [-6.73, 3.88, 16.2], [-6.73, -1.29, 18.04], [-6.73, 3.88, 18.95], [-4.48, 5.18, 19.87], [-6.73, 3.88, 21.7], [-4.48, 5.18, 22.61], [-6.73, -1.29, 23.53], [-4.48, 5.18, 25.36], [-6.73, -1.29, 26.3], [-6.71, 3.89, 27.22], [-6.71, -1.25, 29.06], [-6.71, 3.9, 30.0], [-4.45, 5.18, 30.75], [-0.0, 2.59, 7.2], [-0.0, -0.0, 7.91], [-8.97, -2.59, 8.9], [-11.21, 3.88, 10.7], [-8.97, -2.59, 11.64], [0.0, 2.59, 12.54], [-8.97, -2.59, 14.37], [-11.21, -1.29, 15.29], [0.0, 0.0, 16.2], [-11.21, -1.29, 18.04], [0.0, 0.0, 18.95], [-8.97, -2.59, 19.87], [0.0, 0.0, 21.7], [-8.97, -2.59, 22.61], [-11.21, -1.29, 23.53], [-8.97, -2.59, 25.36], [-0.0, 2.59, 26.25], [-11.2, 3.88, 27.17], [-11.2, -1.28, 28.97], [-11.13, 3.89, 29.91], [-8.88, -2.53, 30.77], [-2.24, 6.47, 7.2], [-2.24, 3.88, 7.91], [-11.21, 1.3, 8.9], [-2.24, 3.88, 10.7], [-11.21, 1.29, 11.64], [-2.24, 6.47, 12.54], [0.0, 5.18, 14.37], [-2.24, 6.47, 15.29], [-2.24, 3.88, 16.2], [-2.24, 6.47, 18.04], [-2.24, 3.88, 18.95], [0.0, 5.18, 19.87], [-2.24, 3.88, 21.7], [0.0, 5.18, 22.61], [-2.24, 6.47, 23.53], [0.0, 5.18, 25.36], [-2.25, 6.47, 26.28], [-2.26, 3.87, 27.2], [-2.25, 6.51, 29.0], [-2.26, 3.85, 29.94], [-0.16, 5.23, 30.75], [-9.99, -2.61, 50.42], [-8.37, -0.44, 50.14], [-8.19, -2.34, 49.85], [-8.06, 1.46, 49.85], [-6.27, 5.57, 49.67], [-7.95, 3.43, 49.62], [-9.79, 3.49, 48.08], [-6.15, 3.64, 48.07], [-8.65, -2.18, 47.98], [-7.83, 1.06, 47.97], [-7.8, 3.42, 46.46], [-6.28, -2.05, 46.54], [-8.14, 1.49, 46.09], [-8.15, -2.41, 46.09], [-8.48, -0.45, 45.75], [-10.01, -2.75, 45.66], [-6.52, -0.59, 44.2], [-10.17, -0.68, 44.2], [-7.65, -2.63, 44.2], [-8.42, 1.97, 44.2], [-10.01, -2.76, 42.72], [-8.5, -0.44, 42.67], [-8.15, -2.39, 42.32], [-8.14, 1.49, 42.32], [-6.28, -2.02, 41.92], [-7.79, 3.43, 41.96], [-9.76, 3.57, 40.43], [-6.12, 3.66, 40.43], [-8.64, -2.16, 40.43], [-7.87, 1.01, 40.43], [-7.79, 3.43, 38.91], [-6.28, -2.02, 38.95], [-8.14, 1.49, 38.55], [-8.14, -2.39, 38.55], [-8.5, -0.44, 38.2], [-10.01, -2.76, 38.15], [-6.52, -0.59, 36.67], [-10.13, -0.67, 36.6], [-7.74, -2.57, 36.62], [-8.42, 1.91, 36.65], [-10.09, -2.81, 35.0], [-8.49, -0.45, 34.95], [-8.19, -2.42, 34.66], [-8.04, 1.52, 34.72], [-6.31, -1.96, 34.31], [-7.7, 3.45, 34.53], [-10.39, 3.6, 32.92], [-6.12, 3.57, 32.97], [-8.83, -2.38, 32.76], [-7.46, 1.21, 32.82], [-6.26, 1.27, 50.42], [-4.63, 3.44, 50.14], [-4.45, 1.54, 49.85], [-4.33, 5.34, 49.85], [-2.53, 1.69, 49.67], [-4.21, -0.45, 49.62], [-6.05, -0.39, 48.08], [-2.41, -0.24, 48.07], [-4.91, 1.7, 47.98], [-4.09, 4.95, 47.97], [-4.06, -0.46, 46.46], [-2.54, 1.83, 46.54], [-4.41, 5.37, 46.09], [-4.41, 1.48, 46.09], [-4.74, 3.43, 45.75], [-6.27, 1.14, 45.66], [-2.79, 3.3, 44.2], [-6.43, 3.21, 44.2], [-3.91, 1.26, 44.2], [-4.68, 5.86, 44.2], [-6.27, 1.12, 42.72], [-4.76, 3.44, 42.67], [-4.41, 1.49, 42.32], [-4.41, 5.38, 42.32], [-2.54, 1.86, 41.92], [-4.05, -0.45, 41.96], [-6.03, -0.32, 40.43], [-2.38, -0.22, 40.43], [-4.9, 1.72, 40.43], [-4.13, 4.9, 40.43], [-4.05, -0.45, 38.91], [-2.54, 1.86, 38.95], [-4.41, 5.38, 38.55], [-4.41, 1.49, 38.55], [-4.76, 3.44, 38.2], [-6.27, 1.12, 38.15], [-2.73, 3.32, 36.67], [-6.48, 3.26, 36.68], [-3.91, 1.23, 36.72], [-4.65, 5.87, 36.66], [-6.22, 1.11, 35.24], [-4.82, 3.53, 35.19], [-4.38, 1.56, 34.86], [-4.45, 5.41, 34.77], [-2.58, 2.17, 34.75], [-3.99, -0.41, 34.48], [-5.7, -0.23, 32.96], [-2.49, -0.84, 32.84], [-4.65, 1.91, 33.02], [-4.23, 5.12, 32.79], [-2.52, 5.16, 50.42], [-0.9, 7.33, 50.14], [-0.72, 5.43, 49.85], [-0.59, 1.46, 49.85], [-10.0, 1.69, 49.67], [-0.48, 3.43, 49.62], [-2.32, 3.49, 48.08], [-9.89, -0.24, 48.07], [-1.17, 5.59, 47.98], [-0.35, 1.06, 47.97], [-0.32, 3.42, 46.46], [-10.02, 1.83, 46.54], [-0.67, 1.49, 46.09], [-0.67, 5.36, 46.09], [-1.01, 7.32, 45.75], [-2.53, 5.02, 45.66], [-10.26, 3.3, 44.2], [-2.7, -0.68, 44.2], [-0.17, 5.14, 44.2], [-0.94, 1.97, 44.2], [-2.53, 5.01, 42.72], [-1.02, 7.32, 42.67], [-0.67, 5.38, 42.32], [-0.67, 1.49, 42.32], [-10.02, 1.86, 41.92], [-0.32, 3.43, 41.96], [-2.29, 3.57, 40.43], [-9.86, -0.22, 40.43], [-1.17, 5.61, 40.43], [-0.39, 1.01, 40.43], [-0.32, 3.43, 38.91], [-10.02, 1.86, 38.95], [-0.67, 1.49, 38.55], [-0.67, 5.38, 38.55], [-1.02, 7.32, 38.2], [-2.53, 5.01, 38.15], [-10.23, 3.32, 36.61], [-2.65, -0.65, 36.61], [-0.21, 5.15, 36.62], [-0.86, 1.92, 36.66], [-2.51, 5.05, 34.93], [-0.98, 7.28, 34.93], [-0.58, 5.29, 34.68], [-0.79, 1.52, 34.7], [-9.91, 1.84, 34.32], [-0.19, 3.39, 34.38], [-2.67, 3.43, 32.94], [-9.62, -0.21, 32.92], [-0.7, 5.53, 32.71], [-1.31, 1.17, 32.76]], "largest_force_eV_per_A": 0.04}, "run_times": ["structure search with the learned potential PET-MAD and D3 (255 atoms): 270 s on 16 vCPUs (AMD EPYC).", "r²SCAN+rVV10 potentials and edges of a bulk crystal in our DFT code, 2 runs (3 to 20 atoms): 4 to 5 s each on 16 vCPUs (AMD EPYC).", "HSE06 band edges of a bulk crystal in our DFT code, 2 runs (3 to 20 atoms): 9 to 13 s each on 16 vCPUs (AMD EPYC).", "r²SCAN+rVV10 relaxation of a slab in our DFT code, 4 runs (105 to 255 atoms): 93 to 1,919 s each on 16 vCPUs (Intel Xeon).", "r²SCAN+rVV10 single point of a slab in our DFT code, 5 runs (105 to 255 atoms): 85 to 586 s each on 16 vCPUs (Intel Xeon).", "r²SCAN+rVV10 relaxation of a slab in our DFT code (255 atoms): 3,671 s on 16 vCPUs (Intel Xeon)."]}